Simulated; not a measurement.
{"subject": "A substitution in water: the Si–O bond of Si(OSiH₃)₃–OH, attacked in water by water, helped by NH₄⁺, with 3 further water molecules", "context": "The cluster is a free molecule that stands for one site of SiO₂, with no lattice to hold it. The etchant is met in ammonium salts. Clusters and etchants are crossed systematically, so this needn't be a workable etch, and one step's rate isn't a film's etch rate.", "cluster_smiles": "[SiH3]O[Si:1](O[SiH3])(O[SiH3])[OH:2]", "etchant_smiles": "[OH2:3].[NH4+]", "numbered_atoms": "1 is the centre, 2 leaves it, and 3 or an atom like it attacks. Protons on N, O, S and halogens are free to move, so the names are of the starting forms.", "total_charge": 1, "method": {"search": "A learned potential (OrbMol-v2), with a correction for the solvent that we fitted to DFT, searched at random for the complexes, intermediates and saddles, with protons passing directly or by way of the other molecules. It kept only paths on which the named etchant breaks the named bond, though a water may bind the centre too, and which leave the cluster's other bonds whole. So an attack by another of the molecules, on another bond or on a capping group may be faster. Most of that search ran on a quicker network that we taught to copy the potential, which then refined the lowest. All structures are closed shells, so no path by way of radicals, or of the solid's own electrons and holes, was searched.", "structures_and_vibrations": "B3LYP-D4 in PySCF, in a C-PCM continuum of water with SMD's radii (but at least 2 Å for metals), then converged the lowest candidates, followed each saddle downhill to both its ends by relaxations in short steps, and gave the vibrations, by differences of its forces. Its basis is def2-SVP on H to F, and def2-TZVP on heavier atoms without the main groups' f functions, with diffuse functions on N, chalcogens and halogens. Every structure, vibration and energy here is from DFT or beyond. ", "energies": "Final energies are single points by PySCF, in the def2-TZVPD basis with density fitting, in SMD's continuum of water at 25 °C, with SMD18's radii for Br and I and at least 2 Å for each metal. Elements past Kr have def2's scalar-relativistic core potentials, and there is no other relativity, no spin–orbit coupling and no counterpoise correction. The second continuum is C-PCM, with 1.2 times the van der Waals radii (1.32 Å for H, and at least 2.4 Å for metals) and no surface tensions. The values in a vacuum are on the same structures. There most ions with two or more negative charges don't bind their last electrons, which only the basis holds in.", "charges_and_bond_orders": "Charges, Wiberg's bond orders (both in intrinsic atomic orbitals) and frontier levels are ωB97M-V's in SMD. Atoms are numbered by their lines in that point's own structure, and angles are in degrees.", "free_energies": "A free energy adds to each method's energy the zero-point and thermal terms of a rigid rotor and harmonic oscillator, with Grimme's free-rotor entropy for soft modes, at 1 mol/L. Each state is the lowest arrangement that was found for it, with no symmetry number or entropy of conformers, so values are for one bond. Changes of conformer and of hydrogen bonds, the moves of protons away from an intermediate's centre or within the reactants' and products' complexes, and a metal's uptake of water are all taken to be fast.", "barriers_and_rates": "The barrier is the largest rise in free energy along the path, from the separate reactants, their complex, or any intermediate that is reached before that rise's top. B3LYP-D4, with estimated thermal terms, judges which minima off the path are so reached. But where such a minimum seemed deep enough to raise the barrier, and its way in lay within about 30 kJ/mol of that top, ωB97M-V at 25 °C settles it for all methods. Every method's barrier is along the path that is lowest by ωB97M-V, which needn't be its own lowest. Rates are Eyring's, with no tunnelling or recrossing. The continuum is that of pure water at 25 °C at every temperature, which is a rough stand-in for a hot or concentrated bath, and its own entropy is counted in the energy. Bringing molecules together costs a gas's entropy here, so a barrier from the separate reactants probably grows too fast with temperature, by roughly 15 kJ/mol in 100 K, and these rates give no reliable activation energy."}, "known_errors": "These calculations missed their check against measurements, in every method. On 31 measured rates of molecules in water, ωB97M-V's barriers are 13 kJ/mol (17%) off on average, which is over a hundredfold in rate. It orders 49 of 53 clearly different pairs of molecules' rates rightly, but its differences are about as far off as the measured ones are large. Against 19 etch rates of Si, Ge and their compounds, each taken as one site's barrier, it's 27 kJ/mol (30%) off, and orders only 16 of 21 clear pairs rightly, so it doesn't predict selectivities. Its 22 activation energies are 30 kJ/mol (51%) too low on average. No molecule tested an oxidation, fluoride's attack on Si, or any bond of Si or Ge but Si–O, and nothing tested HfO₂, ZrO₂, a low-k film or any III–V compound but AlN. For Si–O bonds, ωB97M-V's barriers are 13 kJ/mol (19%) too high on average for four methylsiloxanes with H₃O⁺ and OH⁻, but 30 (30%) too low against six etch rates of silica. Water's own path also runs in such a bath, so a barrier above water's doesn't mean that this etchant slows the step. In our own tests, three new searches in place of the one, with an earlier and less thorough way of following them up, moved 102 barriers by 4 kJ/mol (6%) on average, 13 of them by over 10, and by at most 26. Converging and vibrating the structures again in a triple-zeta basis on every atom moved 21 smaller cases' barriers by 1.2 kJ/mol (1.4%) on average, and by at most 4. The forces leave out the grid's response. Adding it, on a finer grid, moved 34 structures' free energies by 0.3 kJ/mol on average (0.4% of a typical barrier), and by at most 3.", "separate_reactants": {"about": "The zero of every level is the cluster alone at 1 mol/L, and the etchant together with its waters at 1 mol/L, each in the continuum. The etchant's waters are arranged as in a further search, for forms with fewer hydrogen bonds, whose softer vibrations lower the free energy. ", "cluster": {"centre": "Si2", "centre's_charge": 1.96, "centre's_neighbours": [{"atoms": "Si2–O1", "group": "OH, which leaves", "length_ang": 1.63, "bond_order": 0.76, "charge": -0.91, "hydrogen_bonds_accepted": 0}, {"atoms": "Si2–O3", "group": "O(Si)", "length_ang": 1.622, "bond_order": 0.72, "charge": -1.02, "hydrogen_bonds_accepted": 0, "angle_from_the_leaving_atom": 111}, {"atoms": "Si2–O5", "group": "O(Si)", "length_ang": 1.616, "bond_order": 0.73, "charge": -1.02, "hydrogen_bonds_accepted": 0, "angle_from_the_leaving_atom": 106}, {"atoms": "Si2–O7", "group": "O(Si)", "length_ang": 1.622, "bond_order": 0.72, "charge": -1.02, "hydrogen_bonds_accepted": 0, "angle_from_the_leaving_atom": 111}], "highest_filled_eV": -11.045, "lowest_empty_eV": 0.694}, "etchant_with_its_waters": {"molecules": "NH₄⁺ + 4 H₂O", "highest_filled_eV": -11.827, "imaginary_modes_counted_as_real_per_cm": ["42i", "26i", "24i"]}}, "mechanism": "associative: the centre takes a new group, and the bond breaks afterwards", "lowest_path_found": [{"point": "the reactants' complex", "molecules": "Si₄H₁₀O₄ + NH₄⁺ + 4 H₂O", "free_energy_at_25_C_kJ_per_mol": {"ωB97M-V": 35.5, "PBE0-D3(BJ)": 28.0, "r²SCAN-D4": 24.8, "LC-ωPBE-D3(BJ)": 37.4, "ωB97M-V in C-PCM": 35.0}, "energy_without_thermal_terms_by_ωB97M-V_kJ_per_mol": -56.8, "centre": "Si3", "centre's_charge": 1.94, "centre's_neighbours": [{"atoms": "Si3–O8", "group": "OH, which leaves", "length_ang": 1.622, "bond_order": 0.78, "charge": -0.9, "hydrogen_bonds_accepted": 1}, {"atoms": "Si3–O2", "group": "O(Si)", "length_ang": 1.616, "bond_order": 0.74, "charge": -1.01, "hydrogen_bonds_accepted": 0, "angle_from_the_leaving_atom": 109}, {"atoms": "Si3–O4", "group": "O(Si)", "length_ang": 1.616, "bond_order": 0.74, "charge": -1.01, "hydrogen_bonds_accepted": 0, "angle_from_the_leaving_atom": 110}, {"atoms": "Si3–O6", "group": "O(Si)", "length_ang": 1.643, "bond_order": 0.69, "charge": -1.01, "hydrogen_bonds_accepted": 1, "angle_from_the_leaving_atom": 110}]}, {"point": "saddle 1", "what": "Between the two ends of its descents, Si3–O11 forms, H33 moves from O13 to O12 and H34 moves from O11 to O13.", "unstable_mode_per_cm": "347i", "that_mode_mostly_changes": ["O12–H33", "O13–H33"], "free_energy_at_25_C_kJ_per_mol": {"ωB97M-V": 100.3, "PBE0-D3(BJ)": 90.7, "r²SCAN-D4": 77.8, "LC-ωPBE-D3(BJ)": 97.9, "ωB97M-V in C-PCM": 110.4}, "energy_without_thermal_terms_by_ωB97M-V_kJ_per_mol": -0.6, "centre": "Si3", "centre's_charge": 1.85, "centre's_neighbours": [{"atoms": "Si3–O8", "group": "OH, which leaves", "length_ang": 1.693, "bond_order": 0.67, "charge": -0.86, "hydrogen_bonds_accepted": 1}, {"atoms": "Si3–O2", "group": "O(Si)", "length_ang": 1.669, "bond_order": 0.66, "charge": -1.01, "hydrogen_bonds_accepted": 0, "angle_from_the_leaving_atom": 121}, {"atoms": "Si3–O4", "group": "O(Si)", "length_ang": 1.676, "bond_order": 0.67, "charge": -1.02, "hydrogen_bonds_accepted": 0, "angle_from_the_leaving_atom": 121}, {"atoms": "Si3–O6", "group": "O(Si)", "length_ang": 1.754, "bond_order": 0.55, "charge": -1.03, "hydrogen_bonds_accepted": 0, "angle_from_the_leaving_atom": 91}, {"atoms": "Si3–O11", "group": "OH", "length_ang": 1.824, "bond_order": 0.48, "charge": -0.82, "hydrogen_bonds_accepted": 2, "angle_from_the_leaving_atom": 86}], "other_changing_bonds": [{"atoms": "O11–H34", "length_ang": 1.484, "bond_order": 0.21}, {"atoms": "O12–H33", "length_ang": 1.286, "bond_order": 0.35}, {"atoms": "O13–H33", "length_ang": 1.144, "bond_order": 0.48}, {"atoms": "O13–H34", "length_ang": 1.043, "bond_order": 0.62}]}, {"point": "intermediate 1", "what": "an adduct", "molecules": "Si₄H₁₁O₅⁻ + NH₄⁺ + H₃O⁺ + 2 H₂O", "free_energy_at_25_C_kJ_per_mol": {"ωB97M-V": 96.2, "PBE0-D3(BJ)": 89.8, "r²SCAN-D4": 79.6, "LC-ωPBE-D3(BJ)": 97.1, "ωB97M-V in C-PCM": 107.6}, "energy_without_thermal_terms_by_ωB97M-V_kJ_per_mol": -13.8, "centre": "Si3", "centre's_charge": 1.85, "centre's_neighbours": [{"atoms": "Si3–O8", "group": "OH, which leaves", "length_ang": 1.692, "bond_order": 0.67, "charge": -0.88, "hydrogen_bonds_accepted": 1}, {"atoms": "Si3–O2", "group": "O(Si)", "length_ang": 1.672, "bond_order": 0.65, "charge": -1.0, "hydrogen_bonds_accepted": 0, "angle_from_the_leaving_atom": 121}, {"atoms": "Si3–O4", "group": "O(Si)", "length_ang": 1.819, "bond_order": 0.48, "charge": -0.97, "hydrogen_bonds_accepted": 1, "angle_from_the_leaving_atom": 89}, {"atoms": "Si3–O6", "group": "O(Si)", "length_ang": 1.745, "bond_order": 0.56, "charge": -1.03, "hydrogen_bonds_accepted": 0, "angle_from_the_leaving_atom": 91}, {"atoms": "Si3–O11", "group": "OH", "length_ang": 1.694, "bond_order": 0.67, "charge": -0.87, "hydrogen_bonds_accepted": 1, "angle_from_the_leaving_atom": 119}]}, {"point": "saddle 2", "what": "Between the two ends of its descents, Si3–O8 breaks and H25 moves from O9 to O8.", "unstable_mode_per_cm": "365i", "that_mode_mostly_changes": ["O8–H25", "O9–H25"], "free_energy_at_25_C_kJ_per_mol": {"ωB97M-V": 92.4, "PBE0-D3(BJ)": 85.2, "r²SCAN-D4": 73.4, "LC-ωPBE-D3(BJ)": 91.0, "ωB97M-V in C-PCM": 102.1}, "energy_without_thermal_terms_by_ωB97M-V_kJ_per_mol": -6.6, "note": "By ωB97M-V, with the thermal terms, it lies under a neighbouring minimum, and so is no barrier from that side.", "centre": "Si3", "centre's_charge": 1.86, "centre's_neighbours": [{"atoms": "Si3–O8", "group": "OH, which leaves", "length_ang": 1.869, "bond_order": 0.44, "charge": -0.77, "hydrogen_bonds_accepted": 2}, {"atoms": "Si3–O2", "group": "O(Si)", "length_ang": 1.742, "bond_order": 0.57, "charge": -1.03, "hydrogen_bonds_accepted": 0, "angle_from_the_leaving_atom": 175}, {"atoms": "Si3–O4", "group": "O(Si)", "length_ang": 1.669, "bond_order": 0.68, "charge": -1.02, "hydrogen_bonds_accepted": 0, "angle_from_the_leaving_atom": 86}, {"atoms": "Si3–O6", "group": "O(Si)", "length_ang": 1.661, "bond_order": 0.67, "charge": -1.01, "hydrogen_bonds_accepted": 0, "angle_from_the_leaving_atom": 92}, {"atoms": "Si3–O11", "group": "OH", "length_ang": 1.687, "bond_order": 0.68, "charge": -0.88, "hydrogen_bonds_accepted": 1, "angle_from_the_leaving_atom": 84}], "other_changing_bonds": [{"atoms": "O8–H25", "length_ang": 1.272, "bond_order": 0.36}, {"atoms": "O9–H25", "length_ang": 1.152, "bond_order": 0.48}]}, {"point": "the products' complex", "molecules": "Si₄H₁₀O₄ + NH₄⁺ + 4 H₂O", "free_energy_at_25_C_kJ_per_mol": {"ωB97M-V": 34.7, "PBE0-D3(BJ)": 26.2, "r²SCAN-D4": 23.5, "LC-ωPBE-D3(BJ)": 36.1, "ωB97M-V in C-PCM": 33.4}, "energy_without_thermal_terms_by_ωB97M-V_kJ_per_mol": -56.2, "centre": "Si3", "centre's_charge": 1.94, "centre's_neighbours": [{"atoms": "Si3–O8", "group": "OH₂, which leaves", "length_ang": 4.341, "bond_order": 0, "charge": -0.79, "hydrogen_bonds_accepted": 1}, {"atoms": "Si3–O2", "group": "O(Si)", "length_ang": 1.619, "bond_order": 0.73, "charge": -1.01, "hydrogen_bonds_accepted": 0}, {"atoms": "Si3–O4", "group": "O(Si)", "length_ang": 1.642, "bond_order": 0.69, "charge": -1.01, "hydrogen_bonds_accepted": 1}, {"atoms": "Si3–O6", "group": "O(Si)", "length_ang": 1.616, "bond_order": 0.74, "charge": -1.01, "hydrogen_bonds_accepted": 0}, {"atoms": "Si3–O13", "group": "OH", "length_ang": 1.621, "bond_order": 0.78, "charge": -0.91, "hydrogen_bonds_accepted": 1}], "imaginary_modes_counted_as_real_per_cm": ["17i"]}], "barrier": {"at_25_C_kJ_per_mol": {"ωB97M-V": 100.3, "PBE0-D3(BJ)": 90.7, "r²SCAN-D4": 79.6, "LC-ωPBE-D3(BJ)": 97.9, "ωB97M-V in C-PCM": 110.4}, "range_over_the_methods_kJ_per_mol": 30.8, "that_range_as_percent_of_ωB97M-V's_barrier": 31, "by_ωB97M-V_it_runs": "from the separate reactants to saddle 1", "its_parts_by_ωB97M-V_kJ_per_mol": {"energy_in_a_vacuum": 63.6, "the_continuum": -64.3, "zero_point_energy": 21.1, "thermal_enthalpy": -18.6, "minus_T_times_entropy": 98.4}, "the_same_rise_by_the_structures'_B3LYP-D4_kJ_per_mol": 105.8}, "rates": [{"celsius": 25, "barrier_by_ωB97M-V_kJ_per_mol": 100.3, "log10_of_the_rate_per_second_with_1_mol_per_L_of_etchant": {"ωB97M-V": -4.8, "PBE0-D3(BJ)": -3.1, "r²SCAN-D4": -1.1, "LC-ωPBE-D3(BJ)": -4.4, "ωB97M-V in C-PCM": -6.5}, "log10_of_the_dilute_rate_constant_from_the_separate_reactants_by_ωB97M-V_L_per_mol_s": -4.8}, {"celsius": 80, "barrier_by_ωB97M-V_kJ_per_mol": 116.7, "log10_of_the_rate_per_second_with_1_mol_per_L_of_etchant": {"ωB97M-V": -4.4, "PBE0-D3(BJ)": -3.0, "r²SCAN-D4": -1.3, "LC-ωPBE-D3(BJ)": -4.0, "ωB97M-V in C-PCM": -5.9}}], "another_path": {"mechanism": "associative: the centre takes a new group, and the bond breaks afterwards", "points": ["the reactants' complex", {"point": "saddle 3", "what": "Between the two ends of its descents, Si3–O12 forms.", "unstable_mode_per_cm": "85i", "that_mode_mostly_changes": ["Si3–O12"], "free_energy_at_25_C_kJ_per_mol": {"ωB97M-V": 68.9, "PBE0-D3(BJ)": 70.7, "r²SCAN-D4": 63.6, "LC-ωPBE-D3(BJ)": 74.5, "ωB97M-V in C-PCM": 69.5}, "energy_without_thermal_terms_by_ωB97M-V_kJ_per_mol": -27.8, "note": "By ωB97M-V, with the thermal terms, it lies under a neighbouring minimum, and so is no barrier from that side.", "centre": "Si3", "centre's_charge": 1.89, "centre's_neighbours": [{"atoms": "Si3–O8", "group": "OH, which leaves", "length_ang": 1.662, "bond_order": 0.71, "charge": -0.88, "hydrogen_bonds_accepted": 1}, {"atoms": "Si3–O2", "group": "O(Si)", "length_ang": 1.636, "bond_order": 0.71, "charge": -1.01, "hydrogen_bonds_accepted": 0, "angle_from_the_leaving_atom": 119}, {"atoms": "Si3–O4", "group": "O(Si)", "length_ang": 1.641, "bond_order": 0.7, "charge": -1.01, "hydrogen_bonds_accepted": 0, "angle_from_the_leaving_atom": 117}, {"atoms": "Si3–O6", "group": "O(Si)", "length_ang": 1.684, "bond_order": 0.64, "charge": -1.03, "hydrogen_bonds_accepted": 0, "angle_from_the_leaving_atom": 98}, {"atoms": "Si3–O12", "group": "OH₂", "length_ang": 2.209, "bond_order": 0.24, "charge": -0.72, "hydrogen_bonds_accepted": 0, "angle_from_the_leaving_atom": 81}]}, {"point": "intermediate 2", "what": "an adduct", "molecules": "Si₄H₁₂O₅ + NH₄⁺ + 3 H₂O", "free_energy_at_25_C_kJ_per_mol": {"ωB97M-V": 69.1, "PBE0-D3(BJ)": 69.2, "r²SCAN-D4": 62.5, "LC-ωPBE-D3(BJ)": 71.3, "ωB97M-V in C-PCM": 72.1}, "energy_without_thermal_terms_by_ωB97M-V_kJ_per_mol": -30.1, "centre": "Si3", "centre's_charge": 1.87, "centre's_neighbours": [{"atoms": "Si3–O8", "group": "OH, which leaves", "length_ang": 1.66, "bond_order": 0.74, "charge": -0.9, "hydrogen_bonds_accepted": 0}, {"atoms": "Si3–O2", "group": "O(Si)", "length_ang": 1.673, "bond_order": 0.65, "charge": -1.01, "hydrogen_bonds_accepted": 1, "angle_from_the_leaving_atom": 120}, {"atoms": "Si3–O4", "group": "O(Si)", "length_ang": 1.71, "bond_order": 0.58, "charge": -1.02, "hydrogen_bonds_accepted": 0, "angle_from_the_leaving_atom": 94}, {"atoms": "Si3–O6", "group": "O(Si)", "length_ang": 1.653, "bond_order": 0.69, "charge": -1.02, "hydrogen_bonds_accepted": 0, "angle_from_the_leaving_atom": 122}, {"atoms": "Si3–O13", "group": "OH₂", "length_ang": 1.993, "bond_order": 0.35, "charge": -0.71, "hydrogen_bonds_accepted": 0, "angle_from_the_leaving_atom": 85}]}, {"point": "saddle 4", "what": "Between the two ends of its descents, H33 moves from O13 to O12 and H34 moves from O11 to O13.", "unstable_mode_per_cm": "610i", "that_mode_mostly_changes": ["O12–H33", "O13–H33"], "free_energy_at_25_C_kJ_per_mol": {"ωB97M-V": 107.3, "PBE0-D3(BJ)": 96.1, "r²SCAN-D4": 84.0, "LC-ωPBE-D3(BJ)": 103.2, "ωB97M-V in C-PCM": 117.8}, "energy_without_thermal_terms_by_ωB97M-V_kJ_per_mol": 2.2, "centre": "Si3", "centre's_charge": 1.85, "centre's_neighbours": [{"atoms": "Si3–O8", "group": "OH, which leaves", "length_ang": 1.696, "bond_order": 0.66, "charge": -0.86, "hydrogen_bonds_accepted": 1}, {"atoms": "Si3–O2", "group": "O(Si)", "length_ang": 1.67, "bond_order": 0.66, "charge": -1.01, "hydrogen_bonds_accepted": 0, "angle_from_the_leaving_atom": 120}, {"atoms": "Si3–O4", "group": "O(Si)", "length_ang": 1.674, "bond_order": 0.67, "charge": -1.02, "hydrogen_bonds_accepted": 0, "angle_from_the_leaving_atom": 122}, {"atoms": "Si3–O6", "group": "O(Si)", "length_ang": 1.799, "bond_order": 0.51, "charge": -1.01, "hydrogen_bonds_accepted": 1, "angle_from_the_leaving_atom": 89}, {"atoms": "Si3–O11", "group": "OH", "length_ang": 1.787, "bond_order": 0.53, "charge": -0.85, "hydrogen_bonds_accepted": 1, "angle_from_the_leaving_atom": 87}], "other_changing_bonds": [{"atoms": "O11–H34", "length_ang": 1.506, "bond_order": 0.2}, {"atoms": "O12–H33", "length_ang": 1.227, "bond_order": 0.4}, {"atoms": "O13–H33", "length_ang": 1.194, "bond_order": 0.44}, {"atoms": "O13–H34", "length_ang": 1.04, "bond_order": 0.63}]}, "intermediate 1", "saddle 2", "the products' complex"], "barrier_at_25_C_kJ_per_mol": {"ωB97M-V": 107.3, "PBE0-D3(BJ)": 96.1, "r²SCAN-D4": 84.0, "LC-ωPBE-D3(BJ)": 103.2, "ωB97M-V in C-PCM": 117.8}}, "other_saddles_or_held_points": {"about": "These are the structures' own B3LYP-D4 energies, with no thermal terms, above the reactants' complex. None is on the paths above.", "list": [{"between": ["the products' complex", "an adduct"], "is_a_saddle": true, "energy_kJ_per_mol": 51.2, "changing_bonds_ang": ["Si–O 2.29"]}, {"between": ["the reactants' complex", "an adduct"], "is_a_saddle": true, "energy_kJ_per_mol": 83.0, "changing_bonds_ang": ["O–H 1.52", "O–H 1.52", "O–H 1.03", "O–H 1.17", "O–H 1.25", "O–H 1.03"]}, {"between": ["intermediate 2", "an adduct"], "is_a_saddle": true, "energy_kJ_per_mol": 91.3, "changing_bonds_ang": ["O–H 1.58", "O–H 1.13", "O–H 1.05", "O–H 1.47", "O–H 1.31"]}]}, "starts_in_the_search": 10007, "series": ["Si–OH, with OH or OSiH₃ on the centre, in which what changes is the number of OSiH₃ groups on the centre", "Si(OSiH₃)₃–OH with each etchant"], "structures_ang": {"the separate cluster": ["O -2.136 1.673 -0.412", "Si -0.853 0.694 -0.181", "O -0.679 -0.334 -1.424", "Si -0.400 -1.881 -1.924", "O -1.164 -0.119 1.180", "Si -0.639 -0.753 2.608", "O 0.509 1.562 -0.025", "Si 2.131 1.660 -0.311", "H -2.162 2.243 -1.194", "H -0.120 -2.741 -0.749", "H 0.766 -1.879 -2.837", "H -1.598 -2.378 -2.639", "H -0.802 -2.225 2.562", "H 0.788 -0.408 2.813", "H -1.459 -0.191 3.706", "H 2.403 2.894 -1.083", "H 2.575 0.473 -1.080", "H 2.839 1.712 0.989"], "the reactants' complex": ["Si -4.259 -0.612 -1.072", "O -2.747 -0.645 -0.413", "Si -1.195 -0.197 -0.397", "O -0.876 0.924 -1.517", "Si -0.849 2.525 -1.926", "O -0.893 0.446 1.085", "Si -1.719 0.633 2.520", "O -0.275 -1.511 -0.638", "O 1.798 1.348 1.150", "N 2.810 -1.327 1.148", "O 2.147 -1.208 -1.652", "O 0.446 -2.790 1.748", "O 2.522 1.455 -1.516", "H -4.563 -1.946 -1.640", "H -5.227 -0.288 0.000", "H -4.314 0.416 -2.137", "H -0.120 2.656 -3.205", "H -0.177 3.305 -0.863", "H -2.242 3.006 -2.088", "H -0.778 1.270 3.466", "H -2.148 -0.691 3.025", "H -2.901 1.498 2.304", "H 3.699 -1.558 1.601", "H 0.839 1.152 1.195", "H 1.947 2.082 1.766", "H 2.043 -1.935 1.512", "H 0.628 -1.409 -1.063", "H 2.871 -1.472 0.125", "H 2.563 -0.330 1.312", "H 2.330 -1.597 -2.520", "H 2.329 -0.233 -1.732", "H 0.087 -2.478 0.888", "H 0.482 -3.755 1.674", "H 3.448 1.735 -1.581", "H 2.297 1.531 -0.558"], "saddle 1": ["Si 0.177 1.284 3.215", "O 0.203 1.666 1.623", "Si 0.358 0.975 0.111", "O 1.890 0.885 -0.563", "Si 2.690 1.910 -1.573", "O 0.037 2.509 -0.677", "Si -0.300 3.987 -0.074", "O -0.978 0.279 -0.661", "O -1.691 -3.689 -1.895", "N 0.808 -2.301 -1.477", "O 0.635 -0.684 0.817", "O -2.500 -1.819 -0.085", "O -1.080 -2.222 1.830", "H -0.957 0.379 3.532", "H 1.442 0.626 3.632", "H 0.015 2.545 3.977", "H 2.885 3.256 -0.981", "H 4.028 1.306 -1.799", "H 2.013 2.041 -2.887", "H 0.779 4.519 0.800", "H -0.448 4.920 -1.224", "H -1.573 4.013 0.696", "H 0.968 -1.660 -2.261", "H -2.078 -3.658 -2.785", "H -1.759 -4.617 -1.619", "H 1.596 -2.955 -1.418", "H 0.740 -1.747 -0.588", "H -1.440 0.930 -1.210", "H -0.072 -2.832 -1.643", "H 1.521 -0.785 1.195", "H -2.301 -2.521 -0.756", "H -1.986 -1.014 -0.382", "H -1.830 -2.102 0.975", "H -0.328 -1.571 1.514", "H -1.464 -1.853 2.644"], "intermediate 1": ["Si -1.136 -2.957 -2.620", "O -1.248 -1.568 -1.745", "Si -0.363 -0.928 -0.478", "O -1.545 0.455 -0.444", "Si -2.903 0.579 -1.379", "O 0.775 -2.249 -0.496", "Si 2.363 -2.431 -0.808", "O 0.888 0.178 -0.752", "O 0.984 3.658 0.661", "N 2.159 1.164 1.591", "O -0.821 -1.291 1.112", "O -1.150 2.242 1.261", "O -0.305 0.556 3.019", "H 0.151 -3.047 -3.352", "H -1.301 -4.159 -1.767", "H -2.241 -2.920 -3.609", "H -3.565 1.839 -0.946", "H -3.857 -0.534 -1.161", "H -2.599 0.704 -2.825", "H 2.741 -1.937 -2.159", "H 2.686 -3.881 -0.743", "H 3.213 -1.726 0.191", "H 3.130 0.962 1.844", "H 1.010 4.537 1.073", "H 1.128 3.815 -0.287", "H 1.881 0.652 0.728", "H 2.028 2.172 1.401", "H 0.576 1.071 -0.960", "H 1.515 0.889 2.353", "H -0.360 -2.085 1.422", "H -0.367 2.818 0.989", "H -1.319 1.518 0.508", "H -0.853 1.698 2.069", "H -0.740 0.415 3.874", "H -0.553 -0.209 2.436"], "saddle 2": ["Si 1.169 -3.781 0.627", "O 0.548 -2.378 1.185", "Si -0.154 -1.009 0.368", "O -1.584 -1.133 1.219", "Si -2.097 -2.238 2.329", "O -0.073 -1.742 -1.120", "Si -0.147 -1.533 -2.741", "O -0.868 0.547 -0.381", "O 0.322 2.132 -1.776", "N -0.874 2.596 1.574", "O 1.102 0.009 0.854", "O 2.655 1.161 -1.113", "O 0.047 4.448 -0.426", "H 1.660 -4.555 1.797", "H 2.317 -3.562 -0.294", "H 0.160 -4.613 -0.080", "H -3.495 -1.867 2.665", "H -2.097 -3.618 1.787", "H -1.289 -2.194 3.572", "H -1.408 -0.858 -3.140", "H 1.001 -0.721 -3.218", "H -0.091 -2.871 -3.374", "H -0.556 3.403 1.001", "H 0.234 3.023 -1.337", "H -0.264 1.373 -1.137", "H -1.785 2.803 1.998", "H -0.950 1.769 0.939", "H -1.784 0.441 -0.679", "H -0.192 2.403 2.315", "H 1.733 -0.464 1.416", "H 2.198 0.675 -0.383", "H 1.283 1.845 -1.653", "H 2.977 0.473 -1.716", "H 0.875 4.935 -0.283", "H -0.572 5.100 -0.795"], "the products' complex": ["Si -2.863 2.431 2.451", "O -2.163 1.449 1.327", "Si -0.862 0.777 0.638", "O -1.180 -0.823 0.455", "Si -2.500 -1.831 0.606", "O 0.442 0.967 1.572", "Si 1.269 0.535 2.934", "O 3.273 -0.470 0.199", "O -1.332 0.239 -2.990", "N 2.143 1.142 -1.824", "O 1.159 -2.124 -0.504", "O 0.994 -1.185 -3.084", "O -0.530 1.441 -0.803", "H -3.936 1.670 3.132", "H -1.845 2.866 3.436", "H -3.440 3.610 1.766", "H -2.035 -3.187 0.247", "H -2.991 -1.802 2.002", "H -3.569 -1.386 -0.318", "H 1.504 -0.927 2.937", "H 2.553 1.268 2.942", "H 0.471 0.908 4.126", "H 4.112 -0.901 -0.023", "H -0.555 -0.364 -3.106", "H -2.095 -0.344 -2.856", "H 1.251 1.481 -1.418", "H 1.907 0.430 -2.539", "H 2.698 0.670 -1.074", "H 2.671 1.915 -2.240", "H 1.162 -3.065 -0.274", "H 0.338 -1.759 -0.114", "H 2.581 -1.151 0.032", "H 1.069 -1.670 -2.227", "H -0.915 1.014 -1.630", "H 1.214 -1.824 -3.779"], "saddle 3": ["Si 2.127 -1.011 2.433", "O 2.009 -0.898 0.794", "Si 0.915 -0.714 -0.408", "O -0.345 -1.764 -0.456", "Si -0.792 -3.005 -1.445", "O 1.834 -1.317 -1.684", "Si 3.271 -2.097 -1.819", "O 0.649 0.811 -1.012", "O -2.020 3.961 0.462", "N -2.062 1.691 -1.219", "O -3.018 -0.252 0.683", "O -0.320 0.101 1.232", "O 0.133 2.769 1.752", "H 1.976 0.315 3.075", "H 3.487 -1.527 2.717", "H 1.127 -1.957 2.980", "H -0.997 -2.523 -2.832", "H -2.069 -3.538 -0.915", "H 0.231 -4.078 -1.443", "H 3.431 -2.506 -3.235", "H 3.312 -3.307 -0.960", "H 4.402 -1.209 -1.445", "H -1.065 1.400 -1.262", "H -1.229 3.652 0.960", "H -1.763 4.814 0.081", "H -2.120 2.601 -0.708", "H -2.582 0.973 -0.680", "H -2.450 1.781 -2.162", "H -1.284 -0.041 1.099", "H -3.681 0.029 1.333", "H 0.986 3.012 1.355", "H -3.262 -1.161 0.446", "H -0.194 1.060 1.423", "H 0.235 2.964 2.698", "H 1.129 0.972 -1.840"], "intermediate 2": ["Si -0.895 1.837 1.733", "O -0.396 0.578 0.770", "Si 1.025 -0.300 0.865", "O 1.843 0.872 1.804", "Si 2.780 0.921 3.141", "O 2.017 -0.208 -0.454", "Si 3.208 0.845 -0.892", "O 1.185 -1.487 2.014", "O -2.479 -2.085 0.296", "N -1.524 0.695 -1.902", "O -4.018 -0.641 -1.521", "O 0.248 -1.347 -2.907", "O 0.087 -1.690 -0.211", "H -0.782 1.488 3.167", "H -2.320 2.054 1.389", "H -0.139 3.078 1.448", "H 1.999 0.612 4.367", "H 3.328 2.295 3.266", "H 3.914 -0.036 3.054", "H 2.698 2.237 -0.936", "H 4.364 0.774 0.035", "H 3.651 0.445 -2.248", "H 0.866 -2.365 1.764", "H -0.891 -1.820 -0.025", "H -3.065 -1.578 -0.312", "H -0.919 0.072 -2.469", "H -1.135 0.723 -0.941", "H -2.486 0.298 -1.861", "H -1.543 1.636 -2.305", "H -4.768 -0.140 -1.161", "H -4.391 -1.169 -2.245", "H -0.084 -2.064 -3.471", "H -2.708 -1.774 1.186", "H 1.133 -1.139 -3.248", "H 0.196 -1.615 -1.193"], "saddle 4": ["Si -1.133 1.638 3.555", "O -0.606 1.510 2.008", "Si -0.221 0.319 0.902", "O 1.384 0.171 0.451", "Si 2.436 1.104 -0.399", "O -0.514 1.479 -0.440", "Si -1.078 3.019 -0.354", "O -1.432 -0.688 0.270", "O 1.134 -2.158 -2.527", "N -0.355 0.277 -2.937", "O 0.003 -0.924 2.166", "O -0.621 -3.039 -0.679", "O 0.447 -3.327 1.461", "H -1.436 3.068 3.803", "H -2.364 0.837 3.770", "H -0.094 1.193 4.519", "H 2.203 1.016 -1.862", "H 2.366 2.527 0.015", "H 3.798 0.590 -0.115", "H -0.163 3.933 0.373", "H -1.189 3.504 -1.756", "H -2.426 3.099 0.263", "H -0.431 0.766 -2.007", "H 2.029 -2.007 -2.180", "H 1.258 -2.710 -3.316", "H 0.104 0.894 -3.615", "H 0.203 -0.596 -2.831", "H -1.953 -0.249 -0.417", "H -1.292 0.042 -3.281", "H 0.755 -0.719 2.741", "H 0.059 -2.806 -1.368", "H -1.036 -2.165 -0.427", "H -0.051 -3.292 0.377", "H 0.265 -2.365 1.812", "H -0.049 -3.942 2.026"]}, "run_times": ["search by a learned potential (OrbMol-v2) plus a model of solvation (35 atoms): 1,141 s on 32 vCPUs (Intel Xeon).", "convergence of saddles, with the descents to their ends, by B3LYP-D4 in C-PCM water, in PySCF, 7 runs (35 atoms): 708 to 1,472 s each on 16 vCPUs (AMD EPYC, Intel Xeon).", "relaxation of the lowest candidates by B3LYP-D4 in C-PCM water, in PySCF, 4 runs (35 atoms): 688 to 954 s each on 16 vCPUs (AMD EPYC, Intel Xeon).", "vibrations by B3LYP-D4 in C-PCM water, in PySCF, 8 runs (35 atoms): 958 to 1,784 s each on 32 vCPUs (AMD EPYC, Intel Xeon).", "def2-TZVPD single points in PySCF, in four functionals in SMD water, and in ωB97M-V also in C-PCM and a vacuum, 10 runs (35 atoms): 752 to 1,167 s each on 8 vCPUs (AMD EPYC, Intel Xeon).", "search by a learned potential (OrbMol-v2) plus a model of solvation, 2 runs (17 to 18 atoms): 213 to 461 s each on 16 vCPUs (AMD EPYC, Intel Xeon).", "relaxation of the lowest candidates by B3LYP-D4 in C-PCM water, in PySCF (18 atoms): 395 s on 8 vCPUs (AMD EPYC).", "vibrations by B3LYP-D4 in C-PCM water, in PySCF (18 atoms): 315 s on 16 vCPUs (AMD EPYC).", "relaxation of the lowest candidates by B3LYP-D4 in C-PCM water, in PySCF, 2 runs (3 to 17 atoms): 17 to 159 s each on 4 vCPUs (AMD EPYC).", "vibrations by B3LYP-D4 in C-PCM water, in PySCF, 2 runs (3 to 17 atoms): 7 to 412 s each on 4 vCPUs (AMD EPYC).", "search by a learned potential (OrbMol-v2) plus a model of solvation (3 atoms): 10 s on 4 vCPUs (AMD EPYC).", "def2-TZVPD single points in PySCF, in four functionals in SMD water, and in ωB97M-V also in C-PCM and a vacuum, 3 runs (3 to 18 atoms): 18 to 286 s each on 4 vCPUs (AMD EPYC)."]}